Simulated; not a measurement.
{"material": "P6₃/mcm Ti₅Si₃(10-10) on Pnma Ca₂SiO₄(010)", "family": "metals on semiconductors and insulators", "design": {"substrate": "Ca2SiO4", "film": "Ti5Si3", "fit": 1}, "method": "One abrupt interface between two stoichiometric slabs in vacuum, at 0 K, with the film strained to the substrate. Indices are on the axes of each space group's standard setting. Each crystal was relaxed beforehand in r²SCAN+rVV10 in VASP. The learned potential PET-MAD ranked its faces and endings, and with D3 chose the arrangement, and but for magnetic metals and some other magnets set the film's thinning and inner displacements and each slab's far face, which DFT holds as they are. r²SCAN+rVV10 in our DFT code (PAW, 480 eV, dipole correction) relaxed up to 6 Å on each side of the interface, and the same atoms of each slab alone, for up to three pairs of endings. The values are those of the pair with the highest work of separation less the cost of its two cuts, which is the potential's less what the bare slabs gain in DFT. Band edges are those of the unstrained bulk crystals in HSE06, plus any spin–orbit shift from r²SCAN in VASP, lined up by the atoms' potentials in each slab's middle, and followed to the interface along any field there.", "check_against_measurements": {"summary": "The barriers were compared with published measurements on 249 pairs, whatever face was measured and with a pair's two barriers related by its measured gap, and were 0.45 eV off for electrons and 0.53 for holes (root mean square), with the largest misses on wide gaps. Their differences between two substrates under one metal beat predicting none, though for electrons only narrowly without the gaps of over 5 eV, but those between two metals on one substrate didn't: they were 0.44 eV off against 0.38, though 70% of those measured at 0.2 eV or more had the right sign. The works were compared with those of 62 pairs, mostly from liquid drops on ceramics or glass and then raised by 28% (the median by which the solid metals' calculated surface energies exceed their liquids' measured surface tensions), and were 0.76 J/m² too high on average, most of all on nitrides, SiC and diamond, and their differences were worse than predicting none (1.04 against 0.54 J/m²). The dipole is unchecked. Where two metals' barriers were calculated to differ by 0.65 eV or more, the measured difference was typically a third of that, so a ranking of metals is the calculation's, and may not hold in real contacts. The 25 electron barriers that were calculated at 0.6 eV or less, with 1.5 eV or more for holes, were 0.5 eV too low on average. About a fifth of the library was added after this comparison: most of its magnets, ordered alloys and semimetals, every crystal of over 24 atoms, and those with Pr, Nd or a noble gas. Eleven electron barriers with those metals, seven of them Cr's, were then 0.77 eV off, or 0.43 without Cr on BN, which was 2.2 eV too low. Three more were stopped unfinished.", "properties": {"electron barrier": {"bar": "missed, with an error in a change of substrate of 0.63 eV, against a bar of 0.40 and 1.31 for predicting no change", "least_change_taken_as_resolved": "0.65 eV"}, "hole barrier": {"bar": "missed, with an error in a change of substrate of 0.80 eV, against a bar of 0.40 and 1.71 for predicting no change", "least_change_taken_as_resolved": "0.8 eV"}}, "failed": {"a barrier's change between two metals on one substrate": "an error of 0.44 eV, against a bar of 0.40 and 0.38 for predicting no change", "work of separation": "an error in a change of 1.04 J/m², against a bar of 0.45 and 0.54 for predicting no change"}}, "known_limit": "Against measurements of liquid metals on crystals with a gap, this method's works of separation did worse than predicting no change. They are those of ideal, clean faces, and can be many times the measured ones, above all on diamond, SiC and nitrides.", "warnings": ["Only those faces of Ca₂SiO₄ that have small cells were tried, so it may have one of lower energy.", "Nothing tests how far the two crystals would react in time, or whether this interface could be grown. Other faces, endings or oxygen contents can give very different values."], "caution": "Some of these results are doubtful; see the notes after them.", "substrate": {"formula": "Ca2SiO4", "space_group": "Pnma", "lattice_lengths_A": [11.174, 6.745, 5.072], "face": "(010)", "cells_in_the_ending": 1, "outer_planes_before_relaxing": "Ca, O₂ at 0.4 Å, Ca₂Si₂O₄ at 1.7 Å (the cut goes through a plane of Ca₂, and leaves it partly filled, with Ca)", "on_the_relaxed_bare_face": "each element's outermost atom lies at a depth of 0.0 Å for Ca, 0.0 Å for O and 1.4 Å for Si", "hse06_gap_eV": 5.93, "r2scan_rvv10_gap_without_spin_orbit_coupling_eV": 4.7, "spin_orbit_coupling_included": false, "bare_ionisation_energy_eV": 6.4, "bare_electron_affinity_eV": 0.47}, "film": {"formula": "Ti5Si3", "space_group": "P6_3/mcm", "lattice_lengths_A": [7.44, 7.44, 5.104], "face": "(10-10)", "cells_in_the_ending": 1, "outer_planes_before_relaxing": "Ti₂, Ti₂ at 0.5 Å, Si₂ at 0.9 Å, Si₂ at 2.3 Å", "on_the_relaxed_bare_face": "each element's outermost atom lies at a depth of 0.0 Å for Ti and 0.6 Å for Si", "note": "The lattice lengths are the unstrained crystal's, and the bare levels the strained film's.", "bare_work_function_eV": 3.7}, "fit": "3 cells of Ti₅Si₃(10-10) on 2 of Ca₂SiO₄(010), with [0001] along [001], in 113.4 Å² and 264 atoms; the film is strained by +0.1% and −0.6% in the plane and +0.2% along its normal", "values": {"electron_barrier_eV": 0.69, "hole_barrier_eV": 5.24, "work_of_separation_J_per_m2": 1.44, "shortest_distance_across_A": 1.98, "interface_dipole_eV": 2.54}, "standard_errors": {}, "definitions": {"electron_barrier_eV": "The substrate's conduction edge less the Fermi level.", "hole_barrier_eV": "The Fermi level less the substrate's valence edge.", "work_of_separation_J_per_m2": "The energy to part the interface into two relaxed slabs, with the film still strained.", "shortest_distance_across_A": "The shortest distance between an atom of the substrate and one of the film.", "interface_dipole_eV": "How far joining raises the film's levels against the substrate's, from where a common vacuum level puts them."}, "search": ["the learned potential PET-MAD, with D3's dispersion, relaxed 30 placings of 3 pairs of endings, and has a work of separation of 1.58 J/m² for this one", "Ca₂SiO₄ ends, before relaxing and in one cell of its face, in Ca, O₂ at 0.4 Å, Ca₂Si₂O₄ at 1.7 Å (the cut goes through a plane of Ca₂, and leaves it partly filled, with Ca)", "Ti₅Si₃ ends, before relaxing and in one cell of its face, in Ti₂, Ti₂ at 0.5 Å, Si₂ at 0.9 Å, Si₂ at 2.3 Å"], "other_endings": ["in the same DFT with Ti₅Si₃ ending in Ti₂Si₂, Ti₂ at 1.6 Å, Ti₂ at 2.1 Å, Si₂ at 2.5 Å, which ranks 0.20 J/m² behind: electron barrier 1.48 eV, hole barrier 4.45 eV, dipole +2.02 eV and work of separation 1.25 J/m², with a bare work function of 3.96 eV for Ti₅Si₃ and Ti–O nearest across (its joined cell's furthest atom, of O, moved 1.84 Å; less sure, for a rearranged joined cell)", "in the same DFT with Ti₅Si₃ ending in Si₂, Ti₂ at 0.4 Å, Ti₂ at 0.9 Å, Ti₂Si₂ at 2.5 Å, which ranks 0.41 J/m² behind: electron barrier 1.50 eV, hole barrier 4.43 eV, dipole +2.69 eV and work of separation 1.00 J/m², with a bare work function of 4.66 eV for Ti₅Si₃ and Ti–O nearest across (its joined cell's furthest atom, of O, moved 1.36 Å; less sure, for a rearranged joined cell)"], "bonding": "shortest distance across 1.98 Å (Ti–O, the film's atom first); contacts within 1.17 times their covalent radii and 0.7 Å of both atoms' shortest: Ti–O 7.1 per nm² at 1.98–2.62 Å, Si–Ca 0.9 per nm² at 2.72 Å, Ti–Ca 5.3 per nm² at 2.90–3.88 Å", "structure": {"cell_A": [[5.072, 0.0, 0.0], [0.0, 22.347, 0.0], [0.0, 0.0, 46.08]], "symbols": "Ca O O Ca Ca Si Si O O O O O O Ca Ca O O Ca Ca Si Si O O O O O O Ca Ca O O Ca Ca Si Si O O O O O O Ca Ca O O Ca Ca Si Si O O O O O O Ca Ca O O Ca Ca Si Si O O O O O O Ca Ca O O Ca Ca Si Si O O O O O O Ca Ca O O Ca Ca Si Si O O O O O O Ca Ca O O Ca Ca Si Si O O O O O O Ca Ca O O Ca Ca Si Si O O O O O O Ca Ca O O Ca Ca Si Si O O O O O O Ca Ca O O Ca Ca Si Si O O O O O O Ca Ca O O Ca Ca Si Si O O O O O O Ca Ti Ti Si Si Ti Ti Ti Ti Si Si Si Si Ti Ti Ti Ti Ti Ti Si Si Ti Ti Ti Ti Si Si Si Si Ti Ti Ti Ti Ti Ti Si Si Ti Ti Ti Ti Si Si Si Si Ti Ti Ti Ti Ti Ti Si Si Ti Ti Ti Ti Si Si Si Si Ti Ti Ti Ti Ti Ti Si Si Ti Ti Ti Ti Si Si Si Si Ti Ti Ti Ti Ti Ti Si Si Ti Ti Ti Ti Si Si Si Si Ti Ti Ti Ti", "substrate_atoms": 168, "positions_from_the_learned_potential_A": [[4.86, 21.83, 6.97], [4.6, 8.24, 7.46], [3.61, 1.5, 6.99], [4.94, 3.19, 8.35], [2.58, 8.6, 8.74], [2.82, 1.03, 8.33], [4.88, 6.88, 8.41], [4.28, 5.37, 8.12], [3.41, 10.69, 8.57], [1.18, 0.95, 8.24], [1.39, 6.76, 8.61], [3.42, 1.92, 9.58], [4.05, 7.29, 9.82], [2.63, 5.45, 9.86], [5.04, 0.12, 10.13], [1.41, 9.44, 10.47], [0.97, 3.67, 10.39], [5.06, 7.98, 11.74], [2.58, 2.48, 11.77], [2.15, 10.13, 11.76], [0.38, 4.49, 11.71], [1.09, 5.97, 11.68], [1.51, 0.48, 11.78], [3.77, 10.17, 11.73], [3.83, 4.51, 11.72], [1.03, 3.77, 13.05], [1.51, 9.35, 13.05], [0.0, 0.0, 13.42], [2.54, 5.59, 13.42], [4.04, 7.41, 13.79], [3.56, 1.82, 13.79], [0.05, 3.14, 15.11], [2.48, 8.72, 15.11], [2.9, 1.08, 15.11], [4.71, 6.67, 15.11], [4.05, 5.15, 15.11], [3.56, 10.74, 15.11], [1.28, 1.04, 15.11], [1.26, 6.63, 15.11], [3.56, 1.82, 16.42], [4.04, 7.41, 16.42], [2.54, 5.59, 16.79], [0.0, 0.0, 16.79], [1.51, 9.35, 17.16], [1.03, 3.77, 17.16], [5.02, 8.04, 18.48], [2.59, 2.45, 18.48], [2.17, 10.09, 18.48], [0.37, 4.51, 18.48], [1.03, 6.02, 18.48], [1.51, 0.44, 18.48], [3.8, 10.13, 18.48], [3.81, 4.55, 18.48], [1.03, 3.77, 19.79], [1.51, 9.35, 19.79], [0.0, 0.0, 20.16], [2.54, 5.59, 20.16], [4.04, 7.41, 20.54], [3.56, 1.82, 20.54], [0.04, 3.12, 21.73], [2.5, 8.81, 21.81], [2.96, 1.06, 21.88], [4.69, 6.7, 21.84], [4.1, 5.15, 21.82], [3.63, 10.8, 21.93], [1.33, 0.99, 21.93], [1.24, 6.7, 21.82], [3.59, 1.8, 23.21], [3.96, 7.4, 23.14], [2.45, 5.53, 23.29], [0.1, 0.13, 23.76], [1.48, 9.63, 23.85], [1.0, 3.7, 23.75], [5.0, 8.24, 25.05], [2.52, 2.5, 25.13], [2.34, 9.93, 25.21], [0.24, 4.51, 24.95], [0.76, 6.06, 24.87], [1.88, 0.24, 26.0], [3.88, 10.25, 25.03], [3.71, 4.44, 24.95], [1.0, 3.91, 26.27], [2.24, 8.46, 25.99], [2.54, 5.96, 26.21], [4.86, 10.66, 6.97], [4.6, 19.42, 7.46], [3.61, 12.67, 6.99], [4.94, 14.37, 8.35], [2.58, 19.77, 8.74], [2.82, 12.21, 8.33], [4.88, 18.05, 8.41], [4.28, 16.54, 8.12], [3.41, 21.86, 8.57], [1.18, 12.12, 8.24], [1.39, 17.93, 8.61], [3.42, 13.1, 9.58], [4.05, 18.47, 9.82], [2.63, 16.63, 9.86], [5.04, 11.3, 10.13], [1.41, 20.62, 10.47], [0.97, 14.84, 10.39], [5.06, 19.15, 11.74], [2.58, 13.66, 11.77], [2.15, 21.3, 11.76], [0.38, 15.66, 11.71], [1.09, 17.14, 11.68], [1.51, 11.66, 11.78], [3.77, 21.35, 11.73], [3.83, 15.69, 11.72], [1.03, 14.94, 13.05], [1.51, 20.53, 13.05], [0.0, 11.17, 13.42], [2.54, 16.76, 13.42], [4.04, 18.58, 13.79], [3.56, 12.99, 13.79], [0.05, 14.31, 15.11], [2.48, 19.9, 15.11], [2.9, 12.25, 15.11], [4.71, 17.84, 15.11], [4.05, 16.32, 15.11], [3.56, 21.91, 15.11], [1.28, 12.21, 15.11], [1.26, 17.8, 15.11], [3.56, 12.99, 16.42], [4.04, 18.58, 16.42], [2.54, 16.76, 16.79], [0.0, 11.17, 16.79], [1.51, 20.53, 17.16], [1.03, 14.94, 17.16], [5.02, 19.21, 18.48], [2.59, 13.62, 18.48], [2.17, 21.27, 18.48], [0.37, 15.68, 18.48], [1.03, 17.2, 18.48], [1.51, 11.61, 18.48], [3.8, 21.31, 18.48], [3.81, 15.72, 18.48], [1.03, 14.94, 19.79], [1.51, 20.53, 19.79], [0.0, 11.17, 20.16], [2.54, 16.76, 20.16], [4.04, 18.58, 20.54], [3.56, 12.99, 20.54], [0.04, 14.24, 21.72], [2.54, 19.95, 21.82], [2.91, 12.27, 21.87], [4.7, 17.83, 21.84], [4.13, 16.29, 21.78], [3.68, 21.92, 21.94], [1.29, 12.22, 21.84], [1.25, 17.83, 21.9], [3.47, 13.06, 23.2], [3.99, 18.5, 23.18], [2.47, 16.3, 23.26], [0.06, 11.42, 23.67], [1.78, 20.85, 24.06], [0.99, 14.65, 23.89], [0.3, 19.28, 24.87], [2.57, 13.44, 25.43], [2.51, 21.11, 25.53], [0.35, 15.56, 25.08], [0.99, 17.06, 24.89], [1.58, 11.22, 25.94], [4.15, 21.25, 25.52], [3.79, 15.59, 25.08], [1.0, 14.91, 26.44], [2.11, 19.66, 26.28], [3.02, 17.6, 25.87], [2.35, 5.66, 39.0], [4.89, 2.01, 39.0], [2.36, 3.04, 39.11], [4.89, 4.64, 39.11], [2.36, 1.06, 37.52], [4.89, 6.61, 37.53], [3.63, 3.84, 36.96], [1.09, 3.83, 36.96], [4.89, 1.56, 36.57], [2.36, 6.11, 36.57], [2.36, 2.37, 35.19], [4.89, 5.3, 35.19], [3.62, 0.11, 34.8], [1.09, 0.11, 34.8], [4.9, 2.91, 34.28], [2.35, 4.76, 34.28], [2.33, 1.96, 32.69], [4.92, 5.7, 32.72], [2.38, 6.76, 32.69], [4.87, 0.9, 32.69], [2.39, 4.7, 31.18], [4.84, 2.83, 31.08], [3.67, 7.57, 30.55], [1.1, 7.56, 30.58], [4.95, 5.22, 30.27], [2.28, 2.34, 30.19], [2.38, 6.03, 28.91], [4.87, 1.48, 28.69], [3.62, 3.75, 28.58], [1.09, 3.77, 28.22], [4.93, 6.58, 28.21], [2.3, 0.94, 27.95], [2.35, 20.56, 39.0], [4.89, 16.91, 39.0], [2.36, 17.93, 39.11], [4.89, 19.53, 39.11], [2.36, 15.95, 37.52], [4.89, 21.51, 37.53], [3.63, 18.73, 36.96], [1.09, 18.73, 36.96], [4.89, 16.46, 36.57], [2.36, 21.01, 36.57], [2.36, 17.26, 35.19], [4.89, 20.2, 35.19], [3.62, 15.01, 34.8], [1.09, 15.01, 34.8], [4.9, 17.81, 34.28], [2.35, 19.66, 34.28], [2.35, 16.87, 32.67], [4.89, 20.59, 32.68], [2.36, 21.65, 32.68], [4.89, 15.8, 32.66], [2.36, 19.65, 31.11], [4.86, 17.81, 31.09], [3.61, 0.11, 30.54], [1.07, 0.1, 30.57], [4.92, 20.21, 30.15], [2.32, 17.3, 30.16], [2.31, 21.0, 28.86], [4.76, 16.55, 28.75], [3.6, 18.84, 28.46], [1.06, 18.77, 28.28], [4.85, 21.44, 27.78], [2.2, 15.84, 28.05], [2.35, 13.11, 39.0], [4.89, 9.46, 39.0], [2.36, 10.49, 39.11], [4.89, 12.08, 39.11], [2.36, 8.5, 37.52], [4.89, 14.06, 37.53], [3.63, 11.28, 36.96], [1.09, 11.28, 36.96], [4.89, 9.01, 36.57], [2.36, 13.56, 36.57], [2.36, 9.81, 35.19], [4.89, 12.75, 35.19], [3.62, 7.56, 34.8], [1.09, 7.56, 34.8], [4.9, 10.36, 34.28], [2.35, 12.21, 34.28], [2.36, 9.45, 32.66], [4.91, 13.12, 32.65], [2.36, 14.2, 32.67], [4.9, 8.38, 32.69], [2.42, 12.19, 31.09], [4.9, 10.34, 31.05], [3.62, 14.98, 30.53], [1.08, 15.0, 30.47], [4.97, 12.7, 30.12], [2.34, 9.85, 30.11], [2.4, 13.45, 28.78], [4.98, 9.02, 28.68], [3.7, 11.26, 28.39], [1.19, 11.27, 27.98], [4.95, 14.1, 27.97], [2.44, 8.42, 27.96]], "relaxed_positions_A": [[4.86, 21.83, 6.97], [4.6, 8.24, 7.46], [3.61, 1.5, 6.99], [4.94, 3.19, 8.35], [2.58, 8.6, 8.74], [2.82, 1.03, 8.33], [4.88, 6.88, 8.41], [4.28, 5.37, 8.12], [3.41, 10.69, 8.57], [1.18, 0.95, 8.24], [1.39, 6.76, 8.61], [3.42, 1.92, 9.58], [4.05, 7.29, 9.82], [2.63, 5.45, 9.86], [5.04, 0.12, 10.13], [1.41, 9.44, 10.47], [0.97, 3.67, 10.39], [5.06, 7.98, 11.74], [2.58, 2.48, 11.77], [2.15, 10.13, 11.76], [0.38, 4.49, 11.71], [1.09, 5.97, 11.68], [1.51, 0.48, 11.78], [3.77, 10.17, 11.73], [3.83, 4.51, 11.72], [1.03, 3.77, 13.05], [1.51, 9.35, 13.05], [0.0, 0.0, 13.42], [2.54, 5.59, 13.42], [4.04, 7.41, 13.79], [3.56, 1.82, 13.79], [0.05, 3.14, 15.11], [2.48, 8.72, 15.11], [2.9, 1.08, 15.11], [4.71, 6.67, 15.11], [4.05, 5.15, 15.11], [3.56, 10.74, 15.11], [1.28, 1.04, 15.11], [1.26, 6.63, 15.11], [3.56, 1.82, 16.42], [4.04, 7.41, 16.42], [2.54, 5.59, 16.79], [0.0, 0.0, 16.79], [1.51, 9.35, 17.16], [1.03, 3.77, 17.16], [5.02, 8.04, 18.48], [2.59, 2.45, 18.48], [2.17, 10.09, 18.48], [0.37, 4.51, 18.48], [1.03, 6.02, 18.48], [1.51, 0.44, 18.48], [3.8, 10.13, 18.48], [3.81, 4.55, 18.48], [1.03, 3.77, 19.79], [1.51, 9.35, 19.79], [0.0, 0.0, 20.16], [2.54, 5.59, 20.16], [4.04, 7.41, 20.54], [3.56, 1.82, 20.54], [0.05, 3.09, 21.74], [2.51, 8.8, 21.86], [2.96, 1.04, 21.88], [4.71, 6.67, 21.82], [4.11, 5.12, 21.76], [3.64, 10.79, 21.91], [1.33, 0.99, 21.89], [1.26, 6.68, 21.79], [3.59, 1.8, 23.19], [3.97, 7.35, 23.12], [2.5, 5.5, 23.28], [0.13, 0.18, 23.77], [1.46, 9.6, 23.82], [1.06, 3.64, 23.71], [5.03, 8.15, 25.03], [2.61, 2.49, 25.17], [2.33, 9.89, 25.18], [0.32, 4.49, 24.91], [0.86, 6.02, 24.8], [1.92, 0.27, 25.95], [3.88, 10.1, 24.93], [3.78, 4.43, 24.88], [1.06, 3.86, 26.22], [2.11, 8.48, 26.04], [2.6, 5.88, 26.23], [4.86, 10.66, 6.97], [4.6, 19.42, 7.46], [3.61, 12.67, 6.99], [4.94, 14.37, 8.35], [2.58, 19.77, 8.74], [2.82, 12.21, 8.33], [4.88, 18.05, 8.41], [4.28, 16.54, 8.12], [3.41, 21.86, 8.57], [1.18, 12.12, 8.24], [1.39, 17.93, 8.61], [3.42, 13.1, 9.58], [4.05, 18.47, 9.82], [2.63, 16.63, 9.86], [5.04, 11.3, 10.13], [1.41, 20.62, 10.47], [0.97, 14.84, 10.39], [5.06, 19.15, 11.74], [2.58, 13.66, 11.77], [2.15, 21.3, 11.76], [0.38, 15.66, 11.71], [1.09, 17.14, 11.68], [1.51, 11.66, 11.78], [3.77, 21.35, 11.73], [3.83, 15.69, 11.72], [1.03, 14.94, 13.05], [1.51, 20.53, 13.05], [0.0, 11.17, 13.42], [2.54, 16.76, 13.42], [4.04, 18.58, 13.79], [3.56, 12.99, 13.79], [0.05, 14.31, 15.11], [2.48, 19.9, 15.11], [2.9, 12.25, 15.11], [4.71, 17.84, 15.11], [4.05, 16.32, 15.11], [3.56, 21.91, 15.11], [1.28, 12.21, 15.11], [1.26, 17.8, 15.11], [3.56, 12.99, 16.42], [4.04, 18.58, 16.42], [2.54, 16.76, 16.79], [0.0, 11.17, 16.79], [1.51, 20.53, 17.16], [1.03, 14.94, 17.16], [5.02, 19.21, 18.48], [2.59, 13.62, 18.48], [2.17, 21.27, 18.48], [0.37, 15.68, 18.48], [1.03, 17.2, 18.48], [1.51, 11.61, 18.48], [3.8, 21.31, 18.48], [3.81, 15.72, 18.48], [1.03, 14.94, 19.79], [1.51, 20.53, 19.79], [0.0, 11.17, 20.16], [2.54, 16.76, 20.16], [4.04, 18.58, 20.54], [3.56, 12.99, 20.54], [0.05, 14.23, 21.78], [2.54, 19.94, 21.85], [2.91, 12.26, 21.87], [4.71, 17.82, 21.84], [4.11, 16.28, 21.76], [3.7, 21.91, 21.91], [1.28, 12.21, 21.84], [1.26, 17.81, 21.88], [3.48, 13.07, 23.19], [3.99, 18.49, 23.16], [2.52, 16.33, 23.33], [0.06, 11.42, 23.76], [1.78, 20.91, 23.94], [1.0, 14.69, 23.91], [0.3, 19.31, 24.82], [2.57, 13.44, 25.44], [2.51, 21.14, 25.43], [0.37, 15.61, 25.12], [1.03, 17.1, 24.92], [1.66, 11.22, 25.92], [4.14, 21.26, 25.45], [3.81, 15.64, 25.13], [1.03, 14.96, 26.48], [2.06, 19.73, 26.16], [3.06, 17.69, 25.95], [2.3, 5.65, 39.09], [4.84, 2.0, 39.09], [2.31, 3.03, 39.2], [4.84, 4.63, 39.2], [2.31, 1.05, 37.61], [4.84, 6.61, 37.62], [3.58, 3.83, 37.04], [1.04, 3.83, 37.05], [4.84, 1.55, 36.65], [2.31, 6.1, 36.66], [2.31, 2.36, 35.28], [4.84, 5.29, 35.28], [3.58, 0.1, 34.89], [1.04, 0.1, 34.89], [4.85, 2.9, 34.37], [2.31, 4.75, 34.37], [2.27, 1.96, 32.76], [4.88, 5.69, 32.8], [2.35, 6.75, 32.76], [4.8, 0.89, 32.76], [2.36, 4.73, 31.22], [4.76, 2.82, 31.13], [3.61, 7.57, 30.59], [1.06, 7.58, 30.65], [4.93, 5.22, 30.36], [2.18, 2.35, 30.23], [2.28, 6.03, 28.93], [4.83, 1.48, 28.69], [3.58, 3.77, 28.69], [1.02, 3.78, 28.19], [4.84, 6.56, 28.29], [2.24, 0.9, 27.95], [2.3, 20.55, 39.09], [4.84, 16.9, 39.09], [2.31, 17.93, 39.2], [4.84, 19.53, 39.2], [2.31, 15.95, 37.61], [4.84, 21.5, 37.62], [3.58, 18.73, 37.04], [1.04, 18.72, 37.05], [4.84, 16.45, 36.65], [2.31, 21.0, 36.66], [2.31, 17.26, 35.28], [4.84, 20.19, 35.28], [3.58, 15.0, 34.89], [1.04, 15.0, 34.89], [4.85, 17.8, 34.37], [2.31, 19.65, 34.37], [2.3, 16.86, 32.75], [4.85, 20.58, 32.75], [2.32, 21.65, 32.76], [4.84, 15.79, 32.74], [2.32, 19.64, 31.2], [4.81, 17.81, 31.17], [3.55, 0.11, 30.56], [1.01, 0.1, 30.64], [4.9, 20.2, 30.22], [2.27, 17.28, 30.25], [2.19, 20.96, 28.92], [4.71, 16.52, 28.84], [3.55, 18.82, 28.59], [0.99, 18.73, 28.34], [4.73, 21.39, 27.82], [2.13, 15.88, 28.1], [2.3, 13.1, 39.09], [4.84, 9.45, 39.09], [2.31, 10.48, 39.2], [4.84, 12.08, 39.2], [2.31, 8.5, 37.61], [4.84, 14.05, 37.62], [3.58, 11.28, 37.04], [1.04, 11.27, 37.05], [4.84, 9.0, 36.65], [2.31, 13.55, 36.66], [2.31, 9.81, 35.28], [4.84, 12.74, 35.28], [3.58, 7.55, 34.89], [1.04, 7.55, 34.89], [4.85, 10.35, 34.37], [2.31, 12.2, 34.37], [2.31, 9.44, 32.72], [4.85, 13.1, 32.72], [2.3, 14.19, 32.74], [4.84, 8.37, 32.76], [2.37, 12.2, 31.14], [4.84, 10.34, 31.13], [3.56, 14.97, 30.59], [1.02, 14.98, 30.56], [4.92, 12.69, 30.17], [2.27, 9.86, 30.14], [2.34, 13.45, 28.82], [4.96, 9.04, 28.76], [3.67, 11.28, 28.37], [1.12, 11.3, 27.99], [4.93, 14.07, 27.99], [2.49, 8.4, 27.98]], "largest_force_eV_per_A": 0.063}, "notes_on_the_results": {"warnings": ["The slab of Ca₂SiO₄ carries a field, by which its levels are put 0.31 eV lower at the interface than in its middle. The values are less sure for that.", "Ca₂SiO₄'s bare levels, and so the dipole, are those of its partly filled plane, and may be far from a real surface's. So may the line-up, where the crystals hardly bond.", "The joined cell has rearranged, moving an atom of Ca in Ca₂SiO₄ by 1.4 Å, and another search could end elsewhere."]}, "run_times": ["structure search with the learned potential PET-MAD and D3 (264 atoms): 974 s on 16 vCPUs (AMD EPYC).", "r²SCAN+rVV10 potentials and edges of a bulk crystal in our DFT code (28 atoms): 15 s on 16 vCPUs (AMD EPYC).", "HSE06 band edges of a bulk crystal in our DFT code (28 atoms): 21 s on 60 vCPUs (AMD EPYC).", "r²SCAN+rVV10 relaxation of a slab in our DFT code, 7 runs (96 to 264 atoms): 98 to 3,302 s each on 16 vCPUs (Intel Xeon).", "r²SCAN+rVV10 single point of a slab in our DFT code, 3 runs (264 atoms): 350 to 1,073 s each on 60 vCPUs (AMD EPYC, Intel Xeon).", "r²SCAN+rVV10 single point of a slab in our DFT code, 4 runs (96 to 168 atoms): 68 to 454 s each on 16 vCPUs (Intel Xeon)."]}